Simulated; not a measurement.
{"material": "R-3m PtCoO₂(0001) on P2/c Lu₂WO₆(001)", "family": "metals on semiconductors and insulators", "design": {"substrate": "Lu2WO6", "film": "PtCoO2", "fit": 1}, "method": "One abrupt interface between two stoichiometric slabs in vacuum, at 0 K, with the film strained to the substrate. Indices are on the axes of each space group's standard setting. Each crystal was relaxed beforehand in r²SCAN+rVV10 in VASP. The learned potential PET-MAD ranked its faces and endings, and with D3 chose the arrangement, and but for magnetic metals and some other magnets set the film's thinning and inner displacements and each slab's far face, which DFT holds as they are. r²SCAN+rVV10 in our DFT code (PAW, 480 eV, dipole correction) relaxed up to 6 Å on each side of the interface, and the same atoms of each slab alone, for up to three pairs of endings. The values are those of the pair with the highest work of separation less the cost of its two cuts, which is the potential's less what the bare slabs gain in DFT. Band edges are those of the unstrained bulk crystals in HSE06, plus any spin–orbit shift from r²SCAN in VASP, lined up by the atoms' potentials in each slab's middle, and followed to the interface along any field there.", "check_against_measurements": {"summary": "The barriers were compared with published measurements on 249 pairs, whatever face was measured and with a pair's two barriers related by its measured gap, and were 0.45 eV off for electrons and 0.53 for holes (root mean square), with the largest misses on wide gaps. Their differences between two substrates under one metal beat predicting none, though for electrons only narrowly without the gaps of over 5 eV, but those between two metals on one substrate didn't: they were 0.44 eV off against 0.38, though 70% of those measured at 0.2 eV or more had the right sign. The works were compared with those of 62 pairs, mostly from liquid drops on ceramics or glass and then raised by 28% (the median by which the solid metals' calculated surface energies exceed their liquids' measured surface tensions), and were 0.76 J/m² too high on average, most of all on nitrides, SiC and diamond, and their differences were worse than predicting none (1.04 against 0.54 J/m²). The dipole is unchecked. Where two metals' barriers were calculated to differ by 0.65 eV or more, the measured difference was typically a third of that, so a ranking of metals is the calculation's, and may not hold in real contacts. The 25 electron barriers that were calculated at 0.6 eV or less, with 1.5 eV or more for holes, were 0.5 eV too low on average. About a fifth of the library was added after this comparison: most of its magnets, ordered alloys and semimetals, every crystal of over 24 atoms, and those with Pr, Nd or a noble gas. Eleven electron barriers with those metals, seven of them Cr's, were then 0.77 eV off, or 0.43 without Cr on BN, which was 2.2 eV too low. Three more were stopped unfinished.", "properties": {"electron barrier": {"bar": "missed, with an error in a change of substrate of 0.63 eV, against a bar of 0.40 and 1.31 for predicting no change", "least_change_taken_as_resolved": "0.65 eV"}, "hole barrier": {"bar": "missed, with an error in a change of substrate of 0.80 eV, against a bar of 0.40 and 1.71 for predicting no change", "least_change_taken_as_resolved": "0.8 eV"}}, "failed": {"a barrier's change between two metals on one substrate": "an error of 0.44 eV, against a bar of 0.40 and 0.38 for predicting no change", "work of separation": "an error in a change of 1.04 J/m², against a bar of 0.45 and 0.54 for predicting no change"}}, "known_limit": "Against measurements of liquid metals on crystals with a gap, this method's works of separation did worse than predicting no change. They are those of ideal, clean faces, and can be many times the measured ones, above all on diamond, SiC and nitrides. Where our DFT code holds a lanthanide's 4f shell in the core, it uses pslibrary's PAW files with an added f projector. That projector was set by agreement with VASP, so a repeat in VASP isn't wholly independent.", "warnings": ["The 4f electrons of Lu are held in the core, as for a trivalent atom, by pslibrary's PAW files with an added f projector that was set by agreement with VASP.", "Only those faces of Lu₂WO₆ that have small cells were tried, so it may have one of lower energy.", "Nothing tests how far the two crystals would react in time, or whether this interface could be grown. Other faces, endings or oxygen contents can give very different values."], "substrate": {"formula": "Lu2WO6", "space_group": "P2/c", "lattice_lengths_A": [7.454, 5.209, 11.105], "face": "(001)", "cells_in_the_ending": 1, "outer_planes_before_relaxing": "LuO₂, WO₂ at 0.6 Å, Lu₂O₂ at 2.0 Å, O₂ at 2.4 Å", "on_the_relaxed_bare_face": "each element's outermost atom lies at a depth of 0.0 Å for O, 0.3 Å for Lu and 0.7 Å for W", "hse06_gap_eV": 4.74, "r2scan_rvv10_gap_without_spin_orbit_coupling_eV": 3.73, "spin_orbit_coupling_included": true, "bare_ionisation_energy_eV": 7.8, "bare_electron_affinity_eV": 3.06}, "film": {"formula": "PtCoO2", "space_group": "R-3m", "lattice_lengths_A": [2.815, 2.815, 17.819], "face": "(0001)", "cells_in_the_ending": 1, "outer_planes_before_relaxing": "Pt, O at 2.0 Å, Co at 3.0 Å", "on_the_relaxed_bare_face": "each element's outermost atom lies at a depth of 0.0 Å for Pt, 2.0 Å for O and 3.0 Å for Co", "note": "The lattice lengths are the unstrained crystal's, and the bare levels the strained film's.", "bare_work_function_eV": 5.09}, "fit": "11 cells of PtCoO₂(0001) on 2 of Lu₂WO₆(001), with [41-50] along [100], in 77.7 Å² and 232 atoms; the film is strained by +4.4% and −1.5% in the plane and −0.3% along its normal", "values": {"electron_barrier_eV": 1.44, "hole_barrier_eV": 3.3, "work_of_separation_J_per_m2": 3.14, "shortest_distance_across_A": 1.98, "interface_dipole_eV": 0.6}, "standard_errors": {}, "definitions": {"electron_barrier_eV": "The substrate's conduction edge less the Fermi level.", "hole_barrier_eV": "The Fermi level less the substrate's valence edge.", "work_of_separation_J_per_m2": "The energy to part the interface into two relaxed slabs, with the film still strained.", "shortest_distance_across_A": "The shortest distance between an atom of the substrate and one of the film.", "interface_dipole_eV": "How far joining raises the film's levels against the substrate's, from where a common vacuum level puts them."}, "search": ["the learned potential PET-MAD, with D3's dispersion, relaxed 128 placings of 4 pairs of endings, and has a work of separation of 2.90 J/m² for this one", "Lu₂WO₆ ends, before relaxing and in one cell of its face, in LuO₂, WO₂ at 0.6 Å, Lu₂O₂ at 2.0 Å, O₂ at 2.4 Å", "PtCoO₂ ends, before relaxing and in one cell of its face, in Pt, O at 2.0 Å, Co at 3.0 Å"], "other_endings": ["in the same DFT with Lu₂WO₆ ending in O, LuO at 1.3 Å, WO₂ at 1.7 Å, Lu₂O₂ at 3.1 Å (the cut goes through a plane of LuO₂, and leaves it partly filled, with O), which ranks 0.26 J/m² behind: electron barrier 1.27 eV, hole barrier 3.47 eV, dipole +0.48 eV and work of separation 2.79 J/m², with a bare ionisation energy of 8.09 eV for Lu₂WO₆ and Pt–O nearest across (its joined cell's furthest atom, of O, moved 2.25 Å; less sure, for a rearranged joined cell and an unsettled relaxation)"], "bonding": "shortest distance across 1.98 Å (Pt–O, the film's atom first); contacts within 1.17 times their covalent radii and 0.7 Å of both atoms' shortest: Pt–O 10.3 per nm² at 1.98–2.16 Å, Pt–W 5.2 per nm² at 2.39–2.81 Å, Pt–Lu 3.9 per nm² at 2.76–2.79 Å", "structure": {"cell_A": [[0.0, 7.454, 0.0], [-10.417, 0.0, 0.0], [0.0, 0.0, 46.08]], "symbols": "O O Lu O W O O O Lu Lu O O W O O Lu O O O O Lu O W O O O Lu Lu O O W O O Lu O O O O Lu O W O O O Lu Lu O O W O O Lu O O O O Lu O W O O O Lu Lu O O W O O Lu O O O O Lu O W O O O Lu Lu O O W O O Lu O O O O Lu O W O O O Lu Lu O O W O O Lu O O O O Lu O W O O O Lu Lu O O W O O Lu O O O O Lu O W O O O Lu Lu O O W O O Lu O O O Co O Pt O Co O Pt O Co O Pt O Co O Pt O Co O Pt O Co O Pt O Co O Pt O Co O Pt O Co O Pt O Co O Pt O Co O Pt O Co O Pt O Co O Pt O Co O Pt O Co O Pt O Co O Pt O Co O Pt O Co O Pt O Co O Pt O Co O Pt O Co O Pt O Co O Pt", "substrate_atoms": 144, "positions_from_the_learned_potential_A": [[-1.51, 3.15, 7.31], [-0.17, 6.75, 7.21], [-3.35, 3.94, 7.45], [-2.87, 6.14, 7.47], [-3.96, 0.18, 7.84], [-4.04, 1.78, 7.07], [-4.93, 4.49, 8.97], [-2.47, 0.7, 9.08], [-1.01, 2.48, 9.19], [-1.29, 6.09, 9.1], [-2.5, 4.09, 9.51], [-4.99, 0.38, 9.43], [-3.96, 4.48, 10.75], [-4.46, 2.71, 10.72], [-2.81, 6.12, 10.81], [-3.53, 0.71, 11.1], [-0.18, 5.59, 11.14], [-1.83, 2.05, 11.42], [-3.39, 4.29, 12.51], [-5.04, 0.74, 12.7], [-1.64, 5.61, 12.8], [-2.41, 0.18, 13.07], [-1.28, 1.84, 13.17], [-0.73, 3.6, 13.17], [-0.19, 5.97, 14.38], [-2.7, 2.25, 14.42], [-4.25, 3.88, 14.64], [-3.97, 0.15, 14.64], [-2.7, 5.51, 14.85], [-0.19, 1.79, 14.9], [-1.28, 5.92, 16.11], [-0.73, 4.16, 16.11], [-2.41, 0.12, 16.21], [-1.64, 2.15, 16.48], [-5.04, 7.02, 16.58], [-3.39, 3.47, 16.77], [-1.82, 5.72, 17.88], [-0.17, 2.17, 18.06], [-3.57, 7.04, 18.17], [-2.8, 1.61, 18.44], [-3.93, 3.27, 18.53], [-4.48, 5.03, 18.53], [-5.02, 7.4, 19.74], [-2.5, 3.68, 19.79], [-0.96, 5.31, 20.0], [-1.24, 1.58, 20.0], [-2.5, 6.94, 20.22], [-5.02, 3.22, 20.26], [-3.93, 7.35, 21.47], [-4.48, 5.59, 21.47], [-2.8, 1.55, 21.57], [-3.57, 3.58, 21.84], [-0.17, 0.99, 21.95], [-1.82, 4.9, 22.13], [-3.39, 7.16, 23.25], [-5.1, 3.54, 23.45], [-1.63, 1.01, 23.57], [-2.43, 3.02, 23.83], [-1.26, 4.69, 23.86], [-0.71, 6.44, 23.88], [-0.28, 1.3, 25.28], [-2.68, 5.09, 25.07], [-4.26, 6.74, 25.47], [-3.98, 3.08, 25.41], [-2.72, 0.9, 25.71], [-0.16, 4.68, 25.61], [-1.46, 1.3, 27.07], [-0.75, 6.98, 27.18], [-2.42, 3.0, 27.14], [-1.65, 5.01, 27.11], [-5.18, 2.75, 27.3], [-3.63, 5.67, 27.34], [-6.72, 3.15, 7.31], [-5.38, 6.75, 7.21], [-8.56, 3.94, 7.45], [-8.08, 6.14, 7.47], [-9.17, 0.18, 7.84], [-9.25, 1.78, 7.07], [-10.14, 4.49, 8.97], [-7.68, 0.7, 9.08], [-6.22, 2.48, 9.19], [-6.5, 6.09, 9.1], [-7.71, 4.09, 9.51], [-10.2, 0.38, 9.43], [-9.17, 4.48, 10.75], [-9.67, 2.71, 10.72], [-8.02, 6.12, 10.81], [-8.74, 0.71, 11.1], [-5.39, 5.59, 11.14], [-7.04, 2.05, 11.42], [-8.59, 4.29, 12.51], [-10.25, 0.74, 12.7], [-6.85, 5.61, 12.8], [-7.62, 0.18, 13.07], [-6.49, 1.84, 13.17], [-5.94, 3.6, 13.17], [-5.39, 5.97, 14.38], [-7.91, 2.25, 14.42], [-9.46, 3.88, 14.64], [-9.17, 0.15, 14.64], [-7.91, 5.51, 14.85], [-5.39, 1.79, 14.9], [-6.49, 5.92, 16.11], [-5.94, 4.16, 16.11], [-7.62, 0.12, 16.21], [-6.85, 2.15, 16.48], [-10.25, 7.02, 16.58], [-8.59, 3.47, 16.77], [-7.03, 5.72, 17.88], [-5.37, 2.17, 18.06], [-8.78, 7.04, 18.17], [-8.01, 1.61, 18.44], [-9.14, 3.27, 18.53], [-9.69, 5.03, 18.53], [-10.23, 7.4, 19.74], [-7.71, 3.68, 19.79], [-6.17, 5.31, 20.0], [-6.45, 1.58, 20.0], [-7.71, 6.94, 20.22], [-10.23, 3.22, 20.26], [-9.14, 7.35, 21.47], [-9.69, 5.59, 21.47], [-8.01, 1.55, 21.57], [-8.78, 3.58, 21.84], [-5.37, 0.99, 21.95], [-7.03, 4.9, 22.13], [-8.59, 7.2, 23.26], [-10.29, 3.51, 23.45], [-6.8, 1.06, 23.56], [-7.65, 3.05, 23.85], [-6.5, 4.73, 23.87], [-5.94, 6.49, 23.9], [-5.37, 1.34, 25.27], [-7.91, 5.14, 25.1], [-9.47, 6.77, 25.41], [-9.22, 3.01, 25.44], [-7.9, 1.09, 25.7], [-5.41, 4.73, 25.55], [-6.58, 1.55, 26.95], [-5.8, 7.21, 27.26], [-7.75, 3.21, 27.19], [-6.84, 5.19, 27.1], [-10.25, 2.2, 27.38], [-8.58, 6.37, 27.31], [-6.6, 2.97, 39.01], [-7.86, 4.08, 38.16], [-9.11, 5.18, 37.17], [-9.11, 5.19, 35.2], [-9.09, 5.19, 33.2], [-6.57, 2.91, 32.26], [-7.83, 4.0, 31.28], [-7.83, 3.77, 29.27], [-4.71, 5.0, 39.01], [-5.96, 6.11, 38.16], [-7.21, 7.22, 37.17], [-7.22, 7.22, 35.2], [-7.22, 7.21, 33.21], [-4.68, 4.95, 32.23], [-5.91, 6.1, 31.25], [-5.79, 6.56, 29.28], [-5.65, 0.25, 39.01], [-6.91, 1.37, 38.16], [-8.16, 2.47, 37.17], [-8.16, 2.48, 35.2], [-8.16, 2.48, 33.21], [-5.62, 0.21, 32.27], [-6.9, 1.3, 31.4], [-7.12, 1.28, 29.28], [-1.86, 4.32, 39.01], [-3.12, 5.44, 38.16], [-4.37, 6.54, 37.17], [-4.38, 6.54, 35.2], [-4.36, 6.54, 33.19], [-1.85, 4.27, 32.25], [-3.11, 5.38, 31.29], [-3.38, 5.47, 29.3], [-2.81, 7.03, 39.01], [-4.07, 0.69, 38.16], [-5.32, 1.8, 37.17], [-5.32, 1.8, 35.2], [-5.31, 1.81, 33.21], [-2.79, 6.98, 32.24], [-4.03, 0.64, 31.32], [-3.39, 0.66, 29.12], [-3.76, 2.29, 39.01], [-5.02, 3.4, 38.16], [-6.26, 4.51, 37.17], [-6.27, 4.51, 35.2], [-6.27, 4.53, 33.18], [-3.74, 2.23, 32.23], [-5.0, 3.33, 31.27], [-5.04, 3.13, 29.28], [-9.44, 3.64, 39.01], [-0.28, 4.76, 38.16], [-1.53, 5.86, 37.17], [-1.53, 5.86, 35.2], [-1.54, 5.87, 33.2], [-9.42, 3.58, 32.27], [-0.25, 4.69, 31.4], [-0.02, 4.6, 29.34], [-10.39, 6.35, 39.01], [-1.23, 0.01, 38.16], [-2.48, 1.12, 37.17], [-2.48, 1.12, 35.2], [-2.48, 1.13, 33.18], [-10.35, 6.29, 32.27], [-1.16, 7.36, 31.25], [-0.95, 7.14, 29.25], [-0.92, 1.61, 39.01], [-2.17, 2.73, 38.16], [-3.42, 3.83, 37.17], [-3.43, 3.83, 35.2], [-3.45, 3.84, 33.19], [-0.89, 1.54, 32.23], [-2.16, 2.7, 31.25], [-2.24, 2.95, 29.24], [-7.55, 5.68, 39.01], [-8.8, 6.79, 38.16], [-10.05, 0.44, 37.17], [-10.06, 0.44, 35.2], [-10.08, 0.45, 33.2], [-7.51, 5.62, 32.23], [-8.76, 6.72, 31.29], [-8.67, 6.59, 29.27], [-8.49, 0.93, 39.01], [-9.75, 2.05, 38.16], [-0.58, 3.15, 37.17], [-0.59, 3.15, 35.2], [-0.6, 3.14, 33.2], [-8.47, 0.86, 32.28], [-9.72, 1.96, 31.31], [-9.93, 2.01, 29.33]], "relaxed_positions_A": [[-1.51, 3.15, 7.31], [-0.17, 6.75, 7.21], [-3.35, 3.94, 7.45], [-2.87, 6.14, 7.47], [-3.96, 0.18, 7.84], [-4.04, 1.78, 7.07], [-4.93, 4.49, 8.97], [-2.47, 0.7, 9.08], [-1.01, 2.48, 9.19], [-1.29, 6.09, 9.1], [-2.5, 4.09, 9.51], [-4.99, 0.38, 9.43], [-3.96, 4.48, 10.75], [-4.46, 2.71, 10.72], [-2.81, 6.12, 10.81], [-3.53, 0.71, 11.1], [-0.18, 5.59, 11.14], [-1.83, 2.05, 11.42], [-3.39, 4.29, 12.51], [-5.04, 0.74, 12.7], [-1.64, 5.61, 12.8], [-2.41, 0.18, 13.07], [-1.28, 1.84, 13.17], [-0.73, 3.6, 13.17], [-0.19, 5.97, 14.38], [-2.7, 2.25, 14.42], [-4.25, 3.88, 14.64], [-3.97, 0.15, 14.64], [-2.7, 5.51, 14.85], [-0.19, 1.79, 14.9], [-1.28, 5.92, 16.11], [-0.73, 4.16, 16.11], [-2.41, 0.12, 16.21], [-1.64, 2.15, 16.48], [-5.04, 7.02, 16.58], [-3.39, 3.47, 16.77], [-1.82, 5.72, 17.88], [-0.17, 2.17, 18.06], [-3.57, 7.04, 18.17], [-2.8, 1.61, 18.44], [-3.93, 3.27, 18.53], [-4.48, 5.03, 18.53], [-5.02, 7.4, 19.74], [-2.5, 3.68, 19.79], [-0.96, 5.31, 20.0], [-1.24, 1.58, 20.0], [-2.5, 6.94, 20.22], [-5.02, 3.22, 20.26], [-3.93, 7.35, 21.47], [-4.48, 5.59, 21.47], [-2.8, 1.55, 21.57], [-3.57, 3.58, 21.84], [-0.17, 0.99, 21.95], [-1.82, 4.9, 22.13], [-3.4, 7.16, 23.24], [-5.07, 3.55, 23.44], [-1.64, 1.0, 23.56], [-2.43, 3.01, 23.81], [-1.26, 4.68, 23.86], [-0.74, 6.44, 23.9], [-0.25, 1.3, 25.18], [-2.71, 5.08, 25.06], [-4.28, 6.72, 25.48], [-3.98, 3.09, 25.4], [-2.74, 0.9, 25.65], [-0.18, 4.65, 25.6], [-1.52, 1.29, 27.05], [-0.79, 6.98, 27.12], [-2.41, 3.02, 27.08], [-1.66, 5.03, 27.07], [-5.15, 2.71, 27.27], [-3.61, 5.66, 27.28], [-6.72, 3.15, 7.31], [-5.38, 6.75, 7.21], [-8.56, 3.94, 7.45], [-8.08, 6.14, 7.47], [-9.17, 0.18, 7.84], [-9.25, 1.78, 7.07], [-10.14, 4.49, 8.97], [-7.68, 0.7, 9.08], [-6.22, 2.48, 9.19], [-6.5, 6.09, 9.1], [-7.71, 4.09, 9.51], [-10.2, 0.38, 9.43], [-9.17, 4.48, 10.75], [-9.67, 2.71, 10.72], [-8.02, 6.12, 10.81], [-8.74, 0.71, 11.1], [-5.39, 5.59, 11.14], [-7.04, 2.05, 11.42], [-8.59, 4.29, 12.51], [-10.25, 0.74, 12.7], [-6.85, 5.61, 12.8], [-7.62, 0.18, 13.07], [-6.49, 1.84, 13.17], [-5.94, 3.6, 13.17], [-5.39, 5.97, 14.38], [-7.91, 2.25, 14.42], [-9.46, 3.88, 14.64], [-9.17, 0.15, 14.64], [-7.91, 5.51, 14.85], [-5.39, 1.79, 14.9], [-6.49, 5.92, 16.11], [-5.94, 4.16, 16.11], [-7.62, 0.12, 16.21], [-6.85, 2.15, 16.48], [-10.25, 7.02, 16.58], [-8.59, 3.47, 16.77], [-7.03, 5.72, 17.88], [-5.37, 2.17, 18.06], [-8.78, 7.04, 18.17], [-8.01, 1.61, 18.44], [-9.14, 3.27, 18.53], [-9.69, 5.03, 18.53], [-10.23, 7.4, 19.74], [-7.71, 3.68, 19.79], [-6.17, 5.31, 20.0], [-6.45, 1.58, 20.0], [-7.71, 6.94, 20.22], [-10.23, 3.22, 20.26], [-9.14, 7.35, 21.47], [-9.69, 5.59, 21.47], [-8.01, 1.55, 21.57], [-8.78, 3.58, 21.84], [-5.37, 0.99, 21.95], [-7.03, 4.9, 22.13], [-8.59, 7.19, 23.25], [-10.27, 3.52, 23.43], [-6.82, 1.04, 23.54], [-7.65, 3.05, 23.83], [-6.5, 4.71, 23.88], [-5.96, 6.49, 23.92], [-5.37, 1.32, 25.23], [-7.96, 5.14, 25.08], [-9.5, 6.81, 25.4], [-9.25, 2.97, 25.41], [-7.92, 1.07, 25.62], [-5.44, 4.7, 25.56], [-6.57, 1.54, 26.87], [-5.84, 7.15, 27.16], [-7.73, 3.17, 27.15], [-6.93, 5.2, 27.03], [-10.28, 2.14, 27.33], [-8.62, 6.39, 27.27], [-6.57, 2.98, 38.95], [-7.82, 4.1, 38.1], [-9.07, 5.2, 37.11], [-9.08, 5.2, 35.14], [-9.06, 5.21, 33.15], [-6.54, 2.93, 32.21], [-7.79, 4.02, 31.21], [-7.79, 3.74, 29.22], [-4.67, 5.02, 38.95], [-5.93, 6.13, 38.1], [-7.18, 7.23, 37.11], [-7.18, 7.24, 35.14], [-7.19, 7.22, 33.15], [-4.65, 4.97, 32.18], [-5.89, 6.1, 31.19], [-5.81, 6.48, 29.21], [-5.62, 0.27, 38.95], [-6.88, 1.39, 38.1], [-8.13, 2.49, 37.11], [-8.13, 2.49, 35.14], [-8.13, 2.5, 33.15], [-5.59, 0.22, 32.2], [-6.86, 1.32, 31.33], [-6.99, 1.27, 29.22], [-1.83, 4.34, 38.95], [-3.09, 5.45, 38.1], [-4.34, 6.56, 37.11], [-4.34, 6.56, 35.14], [-4.33, 6.57, 33.14], [-1.82, 4.29, 32.2], [-3.08, 5.4, 31.24], [-3.33, 5.49, 29.25], [-2.78, 7.05, 38.95], [-4.04, 0.71, 38.1], [-5.29, 1.81, 37.11], [-5.29, 1.82, 35.14], [-5.28, 1.82, 33.15], [-2.77, 7.0, 32.18], [-4.01, 0.65, 31.24], [-3.34, 0.67, 29.01], [-3.73, 2.31, 38.95], [-4.98, 3.42, 38.1], [-6.23, 4.52, 37.11], [-6.24, 4.53, 35.14], [-6.24, 4.55, 33.13], [-3.71, 2.25, 32.17], [-4.96, 3.36, 31.22], [-5.0, 3.18, 29.24], [-9.41, 3.66, 38.95], [-0.25, 4.78, 38.1], [-1.5, 5.88, 37.11], [-1.5, 5.88, 35.14], [-1.51, 5.89, 33.15], [-9.39, 3.6, 32.21], [-0.23, 4.72, 31.32], [0.03, 4.59, 29.25], [-10.36, 6.37, 38.95], [-1.2, 0.03, 38.1], [-2.44, 1.14, 37.11], [-2.45, 1.14, 35.14], [-2.45, 1.15, 33.12], [-10.32, 6.31, 32.21], [-1.13, 7.37, 31.19], [-0.91, 7.14, 29.21], [-0.89, 1.63, 38.95], [-2.14, 2.74, 38.1], [-3.39, 3.85, 37.11], [-3.4, 3.85, 35.14], [-3.42, 3.86, 33.14], [-0.86, 1.57, 32.17], [-2.13, 2.73, 31.19], [-2.22, 2.96, 29.2], [-7.51, 5.69, 38.95], [-8.77, 6.81, 38.1], [-10.02, 0.46, 37.11], [-10.03, 0.46, 35.14], [-10.05, 0.47, 33.15], [-7.49, 5.65, 32.17], [-8.73, 6.75, 31.25], [-8.67, 6.63, 29.24], [-8.46, 0.95, 38.95], [-9.72, 2.07, 38.1], [-0.55, 3.17, 37.11], [-0.56, 3.17, 35.14], [-0.57, 3.16, 33.14], [-8.43, 0.89, 32.22], [-9.69, 1.99, 31.25], [-9.92, 2.01, 29.27]], "largest_force_eV_per_A": 0.026}, "run_times": ["structure search with the learned potential PET-MAD and D3 (232 atoms): 1,303 s on 16 vCPUs (AMD EPYC).", "r²SCAN+rVV10 potentials and edges of a bulk crystal in our DFT code (36 atoms): 31 s on 16 vCPUs (AMD EPYC).", "HSE06 band edges of a bulk crystal in our DFT code (36 atoms): 98 s on 60 vCPUs (AMD EPYC).", "r²SCAN+rVV10 relaxation of a slab in our DFT code, 7 runs (144 to 232 atoms): 630 to 10,434 s each on 16 vCPUs (AMD EPYC, Intel Xeon).", "r²SCAN+rVV10 single point of a slab in our DFT code, 2 runs (232 atoms): 3,625 to 4,412 s each on 60 vCPUs (Intel Xeon).", "r²SCAN+rVV10 single point of a slab in our DFT code, 2 runs (144 atoms): 828 to 944 s each on 16 vCPUs (AMD EPYC, Intel Xeon).", "r²SCAN+rVV10 relaxation of a slab in our DFT code (88 atoms): 125 s on 16 vCPUs (Intel Xeon).", "r²SCAN+rVV10 single point of a slab in our DFT code (88 atoms): 173 s on 16 vCPUs (Intel Xeon)."]}